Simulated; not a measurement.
{"formula": "Gd(OH)2Cl", "space_group": "Pnma", "property": "orbital make-up of the electronic states", "method": {"name": "r²SCAN+rVV10, with Löwdin's projections of the states", "program": "our DFT code", "known_error": "In our tests on 61 crystals, our DFT code and VASP agreed within 0.05 eV on a centre and 1 point on a share nine times in ten, but another choice of orbitals often changes a share by 10 to 60% of itself, and typically moves a centre by 0.1 eV, or by 0.3 for an early metal's d and 0.7 for a metal's p."}, "notes": ["Our DFT code projects the states on free atoms' orbitals, made orthogonal by Löwdin's method, and our own script averages over energy, so counts and shares are approximate.", "A shell's centre is the mean energy of the middle 80% of its filled states, over all its element's atoms, and its marks are the means around their 10% and 90% points. Its count includes its share of the bonds, so a formally empty shell has one too.", "What a shell has below the lowest energy that is counted, as in the 2s bands of N, O and F, is left out, so its count can be short.", "r²SCAN puts Gd's filled 4f states about 3 eV too high, and its empty ones too low.", "Energies are from the valence-band top, and states are counted down to −12 eV. A shell may have gaps between its marks, so its centre is a mean and needn't be a level. Weight in a distant band can pull a mark far out, and the centre too.", "The shares of the highest filled and the lowest empty state are means over any states that are degenerate with them. Those within 0.3 eV can differ, since a flatter band nearby can outweigh that state.", "The rest of the states lies in shells that aren't named, such as most elements' outer s, or in no orbital, as between the atoms. Most metals' empty p shells aren't projected on, so their neighbours' counts and shares take in part of that weight.", "The d shell of Gd is wide enough to take in part of the neighbours' states, so its weight in the filled states can be too high.", "These states are calculated without spin–orbit coupling, which would split Gd 4f.", "The remaining notes are on the crystal's structure and ground state.", "The gap in r²SCAN+rVV10 is typically 20 to 30% too narrow, by our tests.", "r²SCAN+rVV10 can choose the wrong magnetic order, or give one to a crystal that really has none."], "caution": "The crystal's structure or ground state is in some doubt; see the notes after the results.", "structure": {"cell": {"a": 12.53, "b": 3.697, "c": 6.187}, "sites": [["Gd", "4c", 0.0604, 0.25, 0.2483], ["O", "4c", 0.045, 0.25, 0.6338], ["O", "4c", 0.418, 0.25, 0.4995], ["H", "4c", 0.1152, 0.25, 0.7], ["H", "4c", 0.3461, 0.25, 0.442], ["Cl", "4c", 0.2811, 0.25, 0.9095]], "relaxed_in": "r²SCAN+rVV10", "starting_structure": "a guess, made by putting other elements into another crystal's structure, and relaxing or resizing it with learned potentials"}, "values": {"filled_shells": {"Gd 5d": {"electrons_per_atom": 1.2, "centre_eV": -2.68, "lower_mark_eV": -5.5, "upper_mark_eV": -1.1}, "Gd 4f": {"electrons_per_atom": 7.1, "centre_eV": -2.44, "lower_mark_eV": -2.8, "upper_mark_eV": -1.9}, "O 2p": {"electrons_per_atom": 4.9, "centre_eV": -2.65, "lower_mark_eV": -5.6, "upper_mark_eV": -0.7}, "H 1s": {"electrons_per_atom": 0.3, "centre_eV": -5.39, "lower_mark_eV": -5.9, "upper_mark_eV": -3.8}, "Cl 3p": {"electrons_per_atom": 5.5, "centre_eV": -1.42, "lower_mark_eV": -2.8, "upper_mark_eV": -0.5}}, "shares_within_0.3_eV_of_the_valence_band_top_percent": {"Cl 3p": 60, "O 2p": 37, "Gd 4f": 1, "the rest": 1}, "shares_within_0.3_eV_of_the_conduction_band_bottom_percent": {"Gd 4f": 98, "Gd 5d": 1, "the rest": 1}, "shares_of_the_highest_filled_state_percent": {"Cl 3p": 63, "O 2p": 35, "Gd 4f": 1, "the rest": 1}, "shares_of_the_lowest_empty_state_percent": {"Gd 4f": 92, "Gd 5d": 5, "the rest": 2}, "other_spins_edge_below_the_valence_band_top_eV": 0.01, "other_spins_edge_above_the_conduction_band_bottom_eV": 0.04, "top_and_bottom_have_opposite_spins": true}, "ground_state": {"method": "r²SCAN+rVV10", "program": "our DFT code", "energy_above_hull_meV_per_atom": 0, "magnetic_order": "ferrimagnetic", "kind_of_order_is_decided_in_this_method": false}, "notes_on_the_results": {"notes": ["The remaining notes are on the crystal's structure and ground state.", "The crystal's strongest bonds, judged by their lengths, formed layers before its relaxation, and now form a three-dimensional network.", "The magnetic order is undecided, since the lowest states are too close to rank with confidence.", "The gap depends on the order: in r²SCAN+rVV10 and on the same k-points, another state, with opposed spins and no net moment, has a gap that is 0.07 eV wider."]}, "run_times": {"this_property": ["Our DFT code, r²SCAN+rVV10 single point with density of states (24 atoms, 84 k-points, 675-point k-mesh for the density of states, spin-polarised): 3.7 min on 16 vCPUs (Intel Xeon)."]}}